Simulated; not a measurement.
{"property": "nucleation of a metal on a surface: a small cluster, flat against heaped", "metal": "Mn", "atoms": 5, "substrate": "β-Si₃N₄(10-10) with 4.5 NH₂ and 4.5 NH per nm²", "series": ["Mn clusters on β-Si₃N₄(10-10) with 4.5 NH₂ and 4.5 NH per nm², by the number of atoms", "Clusters of 5 atoms on β-Si₃N₄(10-10) with 4.5 NH₂ and 4.5 NH per nm², by the metal", "Clusters of 5 Mn atoms, by the substrate"], "slab": "The slab was cut from the bulk crystal, with six planes of Si. Its lowest layers are held at the bulk's places, and their cut bonds are capped with H. Its top was annealed with the learned potential PET-MAD-S 1.6, and r²SCAN+rVV10 then chose among several forms. Its cell has 120 atoms.", "method": "Plane-wave PAW DFT, with a dipole correction, a 2×2 k-mesh and 0.03 eV of Gaussian smearing, from which the energies are extrapolated to none. r²SCAN+rVV10 (cutoff 510 eV) chose the structures. PBEsol (510 eV) and rev-vdW-DF2 (510 eV) relaxed those again wherever they give a value, with no wider search. All are on r²SCAN+rVV10's lattice. In the DFT code each final energy had a search for lower electronic states with collinear spins, which doesn't try every magnetic order. There is no spin–orbit, zero-point or thermal term, and no vibrations were calculated. The free atom is in each method's lowest state, which needn't be the real atom's.", "search": "The learned potentials PET-MAD-S v1.6.0 and PET-OMat-S v1.0.0 (with D3) and a third one relaxed 510 random, grown and altered starts, and any that split or came within 4.3 Å of its periodic image was dropped. r²SCAN+rVV10 at 450 eV on a 1×1 k-mesh shifted off Γ began to relax 17 of their low structures, and went on with 9, of which 4 had the full settings. A potential also chose some of the relaxations' steps, but every structure here ends on DFT's own forces (at most 0.06 eV/Å, or 0.08 in the other relaxed methods).", "definitions": "A cluster is heaped if an atom sits on top of others, or stands over 1.2 Å above one and clearly further from the slab, so an upright one counts. Any other is called flat, and can be tilted, puckered or even three-dimensional. Either may be a saddle. One under which a bond of the slab has parted counts apart, as reacted. Reactions, alloying and defects weren't searched for. But for their difference, the energies are of the lower of flat and heaped, and a positive binding is a gain.", "known_errors": "This method missed our own marks against measurements. In r²SCAN+rVV10, dimers' binding on metals had a median error of 47% (0.09 eV; always guessing the measured median gives 34%), too strong in 6 of 14, with the right sign in 10 of 11 changes over 0.1 eV. Lone atoms' binding, nearly all on metals, had a median error of 26% (0.53 eV; always guessing the measured median gives 15%), too strong in 21 of 26, with the right sign in 48 of 62 changes over 0.1 eV. Whether the flat cluster of six is the lower gave the observed wetting in 50 of 59 pairs, and wrongly said 'wets' in 9 and 'does not wet' in 0, while guessing that metals alone are wetted gets 50. No nitride, silica or passivated face was among these. A search of twice the effort from another seed, on 25 random pairs of this sort, ended over 0.1 eV lower for 8 of 129 structures and as much higher for 1 (by at most 1.2 eV, or 11% of that one's binding against free atoms). It found 6 forms that the first hadn't, and missed 3. With a denser mesh (and a metal one layer thicker) or a wider sheet, the binding per atom of 12 clusters of four against free atoms moved by at most 0.09 eV (2%). Heaped less flat moved by at most 0.11 eV (10% of its mean size), but for one case whose new search missed the lowest heap, by 2.0 eV.", "doubts": ["Some of these results are doubtful; see the notes after them."], "note": "Its flat form's atoms differ in height by 1.1 Å, so that form isn't a level layer.", "energies_eV": {"heaped less flat, for the whole cluster (positive if flat is lower)": {"r²SCAN+rVV10": -1.19, "PBEsol": -0.99, "rev-vdW-DF2": -0.96}, "binding per atom, against lone adatoms": {"r²SCAN+rVV10": 1.03, "PBEsol": 1.36, "rev-vdW-DF2": 1.11}, "binding of the last atom, against a lone adatom": {"r²SCAN+rVV10": 1.44, "PBEsol": 2.08, "rev-vdW-DF2": 1.76}, "binding per atom, against free atoms": {"r²SCAN+rVV10": 1.69, "PBEsol": 2.04, "rev-vdW-DF2": 1.72}, "binding against two clusters, of 3 and 2 atoms": {"r²SCAN+rVV10": 2.45, "PBEsol": 2.79, "rev-vdW-DF2": 2.53}}, "agreement_on_the_sign": {"heaped less flat, for the whole cluster (positive if flat is lower)": "all 3 methods agree", "binding per atom, against lone adatoms": "all 3 methods agree"}, "reacted_over_the_lowest_intact_in_r²SCAN+rVV10_eV": 0.17, "structures_in_r²SCAN+rVV10": {"surface_cell_ang": [[11.56, 0.0], [-1.57, 11.45]], "flat": {"shape": "planar", "raised_atoms": 0, "distances_between_neighbours_ang": [2.5, 2.54, 2.56, 2.57, 2.63, 2.65, 2.89], "each_atom's_nearest_in_the_slab_ang": ["H 2.92, H 3.18, H 3.28", "N 2.25, H 2.53", "H 2.97, H 3.05, H 3.22", "N 2.19, N 2.25", "H 3.02, H 3.28"], "heights_over_the_clean_slab's_highest_atom_but_H_ang": [1.64, 0.72, 1.43, 0.58, 1.52], "largest_move_of_a_slab_atom_but_H_ang": 0.44, "bader_charge_e": 0.18, "atoms'_Hirshfeld_moments_muB": [4.5, 4.1, -4.5, -4.1, 5.0], "moment_of_the_cell_muB": 5.0, "highest_filled_and_lowest_empty_level_on_the_mesh_from_the_vacuum_eV": [-3.29, -2.72], "binding_within_the_cluster_lifted_off_and_frozen_eV": 4.68, "binding_of_that_frozen_cluster_to_the_slab_eV": 2.58, "distance_to_its_periodic_image_ang": 7.1, "atoms_from_its_middle_ang": ["Mn 1.07 -2.47 0.46", "Mn 1.87 -0.21 -0.46", "Mn -0.55 -0.49 0.25", "Mn -0.03 1.96 -0.60", "Mn -2.37 1.21 0.34"], "nearest_slab_atoms_ang": ["N 1.96 2.68 -1.15", "N -0.40 4.10 -1.18", "N 3.90 0.47 -1.16", "H 2.71 2.17 -0.71", "H 4.45 -0.38 -0.92", "H 2.05 3.65 -0.86", "H 0.19 4.70 -0.61", "H -1.36 4.39 -0.92", "H 0.25 -1.46 -2.44", "H 4.42 1.19 -0.65", "H -0.28 -4.82 -0.63", "H -1.71 0.28 -2.46", "N 0.90 1.39 -3.54", "Si 1.98 2.59 -2.93", "H -2.52 -2.90 -0.59", "H 2.33 -3.26 -2.46", "H -3.77 2.06 -2.51", "N 3.07 -0.55 -3.58"]}, "heaped": {"shape": "three-dimensional", "raised_atoms": 2, "distances_between_neighbours_ang": [2.58, 2.59, 2.59, 2.64, 2.66, 2.67, 2.69, 2.69, 2.73], "each_atom's_nearest_in_the_slab_ang": ["H 3.28", "H 2.92, H 2.95, H 3.27", "N 2.17, N 2.18", "H 2.92, H 3.04, H 3.23", "N 4.40"], "heights_over_the_clean_slab's_highest_atom_but_H_ang": [3.06, 1.31, 0.87, 1.37, 3.37], "largest_move_of_a_slab_atom_but_H_ang": 0.22, "bader_charge_e": 0.07, "atoms'_Hirshfeld_moments_muB": [4.5, 4.3, -4.6, 4.3, 4.5], "moment_of_the_cell_muB": 13.0, "highest_filled_and_lowest_empty_level_on_the_mesh_from_the_vacuum_eV": [-3.23, -2.7], "binding_within_the_cluster_lifted_off_and_frozen_eV": 5.83, "binding_of_that_frozen_cluster_to_the_slab_eV": 2.62, "distance_to_its_periodic_image_ang": 9.1, "atoms_from_its_middle_ang": ["Mn -1.15 -1.44 1.06", "Mn 0.72 -1.12 -0.69", "Mn 1.17 1.47 -1.13", "Mn -1.26 0.51 -0.63", "Mn 0.52 0.58 1.38"], "nearest_slab_atoms_ang": ["N 3.16 1.67 -1.97", "N 0.98 3.47 -1.98", "H 1.67 4.04 -1.50", "H 3.58 2.50 -1.55", "H 0.07 3.86 -1.70", "H 3.76 0.89 -1.68", "H -0.46 -0.43 -3.27", "H 1.59 -2.24 -3.27", "H -2.43 1.29 -3.33", "H -3.26 -1.90 -1.40", "H -1.16 -3.69 -1.43", "Si 3.28 1.77 -3.74"]}, "reacted": {"shape": "three-dimensional", "distances_between_neighbours_ang": [2.43, 2.46, 2.5, 2.63, 2.64, 2.67, 2.68, 2.76, 2.98], "each_atom's_nearest_in_the_slab_ang": ["N 1.92", "N 2.13", "N 2.14", "N 2.28, H 2.45, N 2.47, N 2.56, H 2.61", "H 3.74"], "heights_over_the_clean_slab's_highest_atom_but_H_ang": [0.99, 0.94, 0.79, -0.56, 1.8], "slab_bonds_parted": {"N–Si": 1}, "largest_move_of_a_slab_atom_but_H_ang": 2.33, "bader_charge_e": 1.19, "atoms'_Hirshfeld_moments_muB": [3.9, -4.2, -4.2, -3.5, 4.8], "moment_of_the_cell_muB": -3.0, "highest_filled_and_lowest_empty_level_on_the_mesh_from_the_vacuum_eV": [-3.04, -2.59], "distance_to_its_periodic_image_ang": 8.7, "atoms_from_its_middle_ang": ["Mn 0.99 1.25 0.19", "Mn 1.71 -1.10 0.15", "Mn -1.50 1.41 0.00", "Mn -0.39 -0.57 -1.35", "Mn -0.82 -0.98 1.01"], "nearest_slab_atoms_ang": ["N 1.76 2.89 0.84", "N 3.54 -0.49 -0.74", "N -0.91 3.33 -0.74", "N 0.38 0.39 -3.28", "H -2.69 -0.28 -2.15", "N -0.09 -2.37 -3.02", "Si 1.39 1.52 -2.27", "N -2.28 -0.48 -3.06", "H 3.73 0.40 -0.29", "H -0.05 3.55 -0.22", "H -1.67 3.95 -0.44", "H 1.83 3.09 1.83", "H 0.38 -2.89 -2.28", "H 2.54 3.35 0.38", "H 4.29 -1.15 -0.46", "Si 0.97 -1.18 -3.71", "Si -1.26 0.75 -3.70", "Si -0.75 3.47 -2.49", "N -1.82 2.33 -3.22", "Si 3.62 -0.33 -2.51"]}}, "lone_adatom": {"binding_against_the_free_atom_eV": {"r²SCAN+rVV10": 0.66, "PBEsol": 0.68, "rev-vdW-DF2": 0.61}, "in_r²SCAN+rVV10": {"each_atom's_nearest_in_the_slab_ang": ["N 2.23, H 2.54"], "heights_over_the_clean_slab's_highest_atom_but_H_ang": [0.76], "largest_move_of_a_slab_atom_but_H_ang": 0.13, "bader_charge_e": 0.08, "atoms'_Hirshfeld_moments_muB": [4.9], "moment_of_the_cell_muB": 5.0, "highest_filled_and_lowest_empty_level_on_the_mesh_from_the_vacuum_eV": [-3.31, -1.7]}}, "free_atom's_unpaired_electrons": {"r²SCAN+rVV10": 5.0, "PBEsol": 5.0, "rev-vdW-DF2": 5.0, "HSE06+D3(BJ)": 5.0}, "clean_slab_in_r²SCAN+rVV10": {"band_edges_from_the_vacuum_on_a_2x2_mesh_through_Gamma_eV": [-4.8, -0.71]}, "other_runs": "Those of the lone adatom, the clean slab and the other references are in this pair's record of two atoms, and each smaller cluster's in its own.", "notes_on_the_results": {"doubts": ["Under the heaped cluster of 4, a slab atom over 4.5 Å away moved by 1.2 Å, so its energy may include a change of the surface itself.", "The program questioned the state or energy of the lone adatom in HSE06+D3(BJ) (dispersion_reference_change)."]}, "run_times": ["relaxations with a learned potential, and not DFT, 5 runs (125 atoms): 1 to 47 s each on one shared H100.", "search for a cluster's structures on the learned potential PET-MAD-S v1.6.0 (125 atoms): 1,470 s on 8 vCPUs (AMD EPYC).", "search for a cluster's structures on the learned potential PET-OMat-S v1.0.0 (125 atoms): 1,298 s on 8 vCPUs (AMD EPYC).", "r²SCAN+rVV10 points of a first look at a cluster, in the DFT code, 8 runs (125 atoms): 14 to 18 s each on one H100.", "r²SCAN+rVV10 points of a first look at a cluster (first steps chosen on PET-MAD-S v1.6.0, corrected to them), in the DFT code, 5 runs (125 atoms): 24 to 31 s each on one H100.", "r²SCAN+rVV10 points of a first look at a cluster (first steps chosen on PET-OMat-S v1.0.0, corrected to them), in the DFT code, 4 runs (125 atoms): 23 to 25 s each on one H100.", "r²SCAN+rVV10 points that relax a cluster, in the DFT code, 4 runs (125 atoms): 15 to 23 s each on one H100.", "r²SCAN+rVV10 points that relax a cluster (first steps chosen on PET-OMat-S v1.0.0, corrected to them), in the DFT code, 3 runs (125 atoms): 24 to 49 s each on one H100.", "r²SCAN+rVV10 points that relax a cluster (first steps chosen on PET-MAD-S v1.6.0, corrected to them), in the DFT code, 2 runs (125 atoms): 52 to 81 s each on one H100.", "r²SCAN+rVV10 points that relax a cluster, with the search for lower states, in the DFT code, 3 runs (125 atoms): 73 to 123 s each on one H100.", "r²SCAN+rVV10 points that relax a cluster, with the search for lower states (first steps chosen on PET-MAD-S v1.6.0, corrected to them), in the DFT code (125 atoms): 68 s on one H100.", "PBEsol points that relax a cluster, with the search for lower states, in the DFT code, 2 runs (125 atoms): 49 to 51 s each on one H100.", "rev-vdW-DF2 points that relax a cluster, with the search for lower states, in the DFT code, 2 runs (125 atoms): 55 to 61 s each on one H100.", "r²SCAN+rVV10 single points of a cluster lifted off its slab, with the search for lower states, in the DFT code, 2 runs (5 atoms): 17 to 38 s each on one H100."]}